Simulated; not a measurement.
{"series": "Adsorption of the radicals CH3, NH2, OH and F on GaAs(100)-(2×2), ending in As dimers with one H each", "what_changes": "the element", "about": "These values are gathered from the members' own records, and the series may have further members that aren't given here. A pair of members is compared in the methods that have both. The methods disagree on it if two put it in opposite orders, each by more than any stated margin, and it's otherwise too close to tell if one is within that margin. Signs are counted likewise. A percentage is null where the mean size is within the margin. Agreement between methods doesn't show that they're right.", "quantities": [{"quantity": "adsorption energy, in eV", "methods_and_checks": ["Plane-wave PAW DFT, with one adsorbate in a periodic slab's cell. A learned potential proposed the poses, r²SCAN+rVV10 relaxed the best, and the other functionals took its lowest structure, which they relaxed again on metals and left as it was elsewhere, so another form may be lower in them. Each value is for the lowest structure found in which the adsorbate stays whole, counted from the clean slab and the free adsorbate, and is negative for binding. A member that reacted in every start, or in effect in its lowest structure, is missing. Reactions weren't searched for and no barrier was calculated, so a member with no remark on a lower product may be only metastable too. Members can also differ in their cell, as each one's coverage shows, and unlike surfaces in their slab's thickness and in how fully they're ended."], "members": [{"member": "NH2", "note": "0.8 per nm²; N bonded to the surface's Ga at 2.12 Å; this state may have a partly filled band, so its energy may depend more than usual on the coverage; the search also met a lower product of a reaction, at -2.05 eV in r²SCAN+rVV10; its class is unchecked against measurements; its own record has a doubt", "r²SCAN+rVV10": -1.06, "rev-vdW-DF2": -1.45, "RPBE-D3": -1.18, "HSE06-D3": -0.83}, {"member": "OH", "note": "0.8 per nm²; O bonded to the surface's Ga at 2.02 Å, with 2 As–Ga bonds of the slab opened, reaching below the outermost atoms; the search also met a lower product of a reaction, at -2.51 eV in r²SCAN+rVV10; its class is unchecked against measurements", "r²SCAN+rVV10": -2.32, "rev-vdW-DF2": -2.51, "RPBE-D3": -2.27, "HSE06-D3": -2.07, "ωB97M-V": -2.29}, {"member": "F", "note": "0.8 per nm²; F bonded to the surface's Ga at 1.85 Å; this state may have a partly filled band, so its energy may depend more than usual on the coverage; its class is unchecked against measurements; its own record has a doubt", "r²SCAN+rVV10": -3.12, "rev-vdW-DF2": -3.52, "RPBE-D3": -3.17, "HSE06-D3": -2.66}], "agreement": {"margin": 0.05, "all methods": {"on_each_member's_sign": {"agree": 3, "disagree": 0}, "on_each_pair's_order": {"agree": 3, "disagree": 0}}, "rev-vdW-DF2 against r²SCAN+rVV10": {"on_each_member's_sign": {"agree": 3, "disagree": 0}, "on_each_pair's_order": {"agree": 3, "disagree": 0}, "mean_difference": -0.327, "mean_absolute_difference_as_percent_of_the_mean_size": 15.1, "mean_absolute_difference_in_changes_between_members_as_percent_of_their_mean_size": 10.2}, "RPBE-D3 against r²SCAN+rVV10": {"on_each_member's_sign": {"agree": 3, "disagree": 0}, "on_each_pair's_order": {"agree": 3, "disagree": 0}, "mean_difference": -0.04, "mean_absolute_difference_as_percent_of_the_mean_size": 3.4, "mean_absolute_difference_in_changes_between_members_as_percent_of_their_mean_size": 8.3}, "HSE06-D3 against r²SCAN+rVV10": {"on_each_member's_sign": {"agree": 3, "disagree": 0}, "on_each_pair's_order": {"agree": 3, "disagree": 0}, "mean_difference": 0.313, "mean_absolute_difference_as_percent_of_the_mean_size": 14.5, "mean_absolute_difference_in_changes_between_members_as_percent_of_their_mean_size": 11.2}}}]}